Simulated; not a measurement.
{"material": "amorphous Sb₂₁Ge₁₃Te₅₈.₁S₇.₉", "family": "chalcogenide glasses", "design": {"Ge": 13, "As": 0, "Sb": 21, "Si": 0, "Ga": 0, "chalcogens": {"Te": 88, "S": 12}}, "nominal_atomic_percent": {"Sb": 21, "Ge": 13, "Te": 58.08, "S": 7.92}, "method": "One small cell of this glass, which a learned potential quenched from the melt. r²SCAN-D3 in the DFT code relaxed the atoms without spin, in a cell whose volume the potential had set, and HSE06 was run on the result. A gap lies between a cell's highest filled and lowest empty levels at Γ. The gap without tail states leaves about four orbitals per hundred atoms out of each band. The formation energy is from the elements' crystals, with no correction. The quench is many orders of magnitude faster than any real melt's, and the glass has no hydrogen or pores, so a deposited film may be denser or lighter. This composition may crystallise or unmix when it is really melted. In tests r²SCAN-D3 lowered the potential's resting cells by 20 to 75 meV/atom, so the potential's structures are approximate.", "check_against_measurements": "None of these values has been checked against measurements.", "atoms_in_the_cell": {"Ge": 10, "S": 6, "Sb": 16, "Te": 44}, "shows_crystalline_order": false, "formation_energy_ev_per_atom": -0.021, "r2scan_gap_ev": 0.803, "r2scan_gap_without_tail_states_ev": 1.093, "hse06_gap_ev": 1.124, "hse06_gap_without_tail_states_ev": 1.428, "relaxation": {"converged": true, "steps": 25, "energy_change_ev": -2.659, "largest_force_left_ev_per_angstrom": 0.037}, "structure_from_the_learned_potential": {"cubic_cell_side_angstrom": 13.669, "positions_angstrom": {"Ge": [[6.697, 2.427, 6.978], [1.146, 0.052, 6.734], [1.424, 6.272, 4.289], [3.789, 1.187, 8.855], [4.78, 12.72, 12.679], [0.712, 3.406, 10.89], [11.391, 11.504, 1.37], [11.168, 2.715, 9.956], [13.441, 11.833, 11.986], [0.892, 9.75, 5.933]], "S": [[4.328, 1.781, 10.949], [9.01, 2.198, 0.619], [1.548, 10.066, 3.793], [3.227, 3.199, 8.073], [2.028, 13.475, 8.82], [12.529, 1.071, 9.217]], "Sb": [[7.08, 10.175, 0.948], [3.767, 10.787, 4.624], [10.668, 13.099, 9.153], [5.034, 5.185, 1.03], [5.54, 10.713, 9.787], [9.503, 4.61, 0.768], [9.767, 7.88, 3.069], [7.028, 2.046, 12.801], [8.825, 11.736, 4.52], [7.095, 2.147, 3.254], [13.562, 4.026, 1.751], [8.888, 6.957, 7.705], [6.421, 8.418, 7.064], [1.978, 7.228, 12.569], [4.23, 4.188, 10.156], [1.319, 12.964, 1.479]], "Te": [[8.703, 12.46, 1.631], [2.307, 4.444, 12.932], [6.42, 13.216, 4.502], [3.919, 7.17, 4.04], [13.529, 7.346, 6.14], [11.378, 4.725, 8.267], [0.163, 5.664, 9.428], [0.379, 10.306, 9.933], [7.434, 5.322, 2.708], [1.483, 3.533, 4.252], [12.044, 3.484, 12.282], [10.557, 9.219, 7.083], [9.544, 8.424, 0.315], [5.02, 1.952, 1.233], [11.114, 4.149, 3.123], [9.093, 2.778, 5.882], [3.135, 9.972, 7.298], [11.656, 8.758, 10.3], [4.97, 6.036, 6.331], [6.723, 4.869, 12.413], [8.863, 1.515, 9.912], [4.605, 11.673, 1.496], [7.239, 11.648, 11.909], [0.259, 6.828, 1.977], [8.432, 10.976, 7.628], [6.824, 4.342, 8.768], [1.237, 0.284, 12.506], [3.344, 10.757, 11.505], [8.779, 7.718, 10.414], [5.83, 7.831, 10.047], [12.439, 0.173, 2.254], [5.045, 2.985, 5.031], [2.84, 7.129, 9.777], [11.506, 10.045, 3.693], [12.276, 7.572, 12.731], [5.958, 0.043, 7.914], [10.907, 12.392, 11.996], [13.001, 11.818, 6.507], [0.399, 10.422, 0.472], [13.623, 2.386, 6.344], [2.917, 13.558, 4.818], [4.498, 7.893, 0.165], [7.308, 9.14, 3.89], [10.462, 0.378, 5.823]]}}, "structure_relaxed_by_dft": {"cubic_cell_side_angstrom": 13.669, "positions_angstrom": {"Ge": [[6.452, 2.626, 6.827], [0.916, 13.499, 6.675], [1.622, 6.641, 4.117], [3.622, 1.08, 8.63], [4.248, 12.818, 12.527], [0.764, 3.223, 10.948], [11.089, 11.935, 1.183], [11.089, 2.72, 10.0], [13.631, 11.657, 11.881], [1.229, 9.675, 6.256]], "S": [[4.866, 1.1, 10.438], [8.918, 2.33, 0.797], [1.328, 9.947, 4.037], [3.051, 3.123, 8.093], [1.974, 13.287, 8.683], [12.919, 1.543, 9.199]], "Sb": [[6.682, 10.447, 0.946], [3.667, 10.857, 4.3], [10.865, 13.021, 8.764], [4.746, 4.953, 1.178], [6.365, 10.916, 9.97], [9.299, 4.855, 0.863], [10.426, 8.38, 3.551], [7.032, 1.968, 12.92], [8.59, 11.742, 4.677], [7.084, 2.366, 3.21], [13.367, 4.509, 1.772], [8.816, 6.809, 7.071], [6.513, 8.587, 7.124], [2.095, 6.961, 12.551], [4.225, 3.897, 10.276], [1.076, 13.513, 1.389]], "Te": [[8.15, 12.648, 1.941], [2.291, 4.197, 13.212], [5.98, 13.103, 4.777], [4.157, 7.373, 3.887], [0.58, 7.158, 6.473], [11.248, 4.856, 8.589], [0.315, 5.73, 9.838], [0.544, 9.575, 10.44], [7.276, 5.234, 2.831], [1.463, 3.994, 3.916], [12.088, 2.926, 12.344], [10.787, 8.85, 6.885], [9.728, 8.395, 0.683], [4.983, 1.717, 1.247], [10.903, 4.631, 3.196], [8.902, 2.84, 5.888], [3.566, 10.325, 7.195], [11.507, 8.677, 10.368], [5.076, 6.288, 6.322], [6.437, 4.761, 12.531], [8.933, 1.269, 9.665], [3.904, 11.2, 1.139], [7.567, 11.929, 12.273], [0.281, 7.313, 1.977], [9.041, 10.84, 7.971], [6.683, 4.29, 8.812], [1.606, 0.042, 12.075], [3.746, 10.699, 10.91], [9.053, 6.719, 9.899], [6.45, 8.085, 10.142], [12.197, 0.719, 2.055], [4.822, 3.083, 4.859], [3.137, 6.644, 9.872], [11.474, 11.053, 3.719], [11.683, 7.247, 12.735], [5.894, 0.086, 7.484], [11.176, 12.431, 11.584], [13.069, 11.405, 7.126], [0.215, 10.858, 0.725], [13.303, 2.121, 6.855], [2.339, 13.53, 4.521], [4.424, 7.734, 0.413], [7.572, 8.809, 3.954], [10.186, 0.446, 5.311]]}}, "run_times": ["a learned potential's quench at 0.5 K/ps in LAMMPS, 4 melts to a run, 4 runs (399 to 401 atoms): 7,040 to 7,238 s each on 4 vCPUs (AMD EPYC).", "a learned potential's quench of 6 small cells in LAMMPS (77 atoms): 198 s on 4 vCPUs (AMD EPYC).", "r²SCAN-D3 relaxation, 6 runs (76 to 77 atoms): 163 to 433 s each on 16 vCPUs (AMD EPYC, Intel Xeon).", "r²SCAN-D3 single point, 6 runs (76 to 77 atoms): 17 to 25 s each on 16 vCPUs (Intel Xeon).", "HSE06 single point, 6 runs (76 to 77 atoms): 29 to 76 s each on 16 vCPUs (AMD EPYC, Intel Xeon)."]}